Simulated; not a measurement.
{"material": "amorphous Si₉₀Al₁₀ oxide", "family": "silicate, aluminate and oxynitride glasses", "design": {"Al": 10, "Mg": 0, "Sr": 0, "La": 0, "Y": 0, "Sc": 0, "Ta": 0, "Ti": 0, "nitrogen": 0}, "nominal_atomic_percent": {"Si": 30.51, "Al": 3.39, "O": 66.1}, "method": "One small cell of this glass, which a learned potential quenched from the melt. r²SCAN in the DFT code relaxed the atoms without spin, in a cell whose volume the potential had set, and HSE06 was run on the result. A gap lies between a cell's highest filled and lowest empty levels at Γ, so tail and defect states count. The formation energy is from the elements' crystals and O₂ and N₂ molecules, with no correction. The quench is many orders of magnitude faster than any real melt's, and the glass has no hydrogen or pores, so a deposited film may be denser or lighter. This composition may crystallise or unmix when it is really melted.", "check_against_measurements": "None of these values has been checked against measurements.", "atoms_in_the_cell": {"Al": 2, "O": 53, "Si": 25}, "shows_crystalline_order": false, "formation_energy_ev_per_atom": -2.89, "r2scan_gap_ev": 5.48, "hse06_gap_ev": 6.579, "relaxation": {"converged": true, "steps": 7, "energy_change_ev": -0.071, "largest_force_left_ev_per_angstrom": 0.039}, "structure_from_the_learned_potential": {"cubic_cell_side_angstrom": 10.673, "positions_angstrom": {"Al": [[1.407, 2.467, 9.721], [8.327, 4.688, 6.763]], "O": [[4.885, 0.314, 0.524], [6.433, 5.401, 0.942], [4.108, 6.526, 0.377], [3.466, 7.804, 4.615], [9.712, 7.383, 3.133], [4.676, 3.882, 7.429], [1.711, 3.095, 8.182], [8.253, 7.681, 0.976], [9.499, 5.164, 7.933], [6.692, 5.668, 7.034], [0.927, 8.618, 4.36], [8.176, 3.383, 0.117], [10.418, 1.799, 9.659], [10.192, 6.11, 0.863], [9.931, 0.977, 4.991], [1.324, 0.49, 1.327], [4.501, 6.349, 8.307], [2.019, 5.395, 1.228], [5.359, 2.6, 5.291], [5.864, 8.214, 7.218], [10.64, 7.549, 7.545], [7.405, 0.788, 5.491], [4.227, 6.072, 2.866], [0.328, 3.688, 0.275], [6.031, 7.125, 4.816], [9.825, 9.783, 0.163], [1.277, 5.313, 6.862], [2.791, 10.151, 3.35], [7.601, 3.119, 6.676], [6.362, 7.156, 9.717], [8.434, 5.248, 2.549], [6.328, 4.398, 9.277], [5.488, 2.878, 0.608], [8.686, 8.313, 9.041], [1.386, 1.721, 3.7], [8.258, 7.587, 6.493], [9.231, 9.961, 7.03], [5.604, 8.332, 1.214], [4.745, 9.073, 9.462], [7.173, 9.847, 10.543], [4.418, 5.222, 5.245], [8.706, 5.146, 5.146], [10.029, 3.363, 3.556], [2.795, 3.308, 5.764], [0.332, 3.024, 5.904], [2.998, 2.143, 10.363], [7.511, 3.098, 3.989], [9.567, 1.527, 1.358], [8.879, 9.328, 4.638], [3.535, 1.74, 2.172], [2.387, 7.799, 2.217], [0.943, 5.827, 9.419], [10.184, 9.976, 2.651]], "Si": [[5.717, 6.811, 0.519], [0.735, 5.306, 0.254], [8.824, 10.647, 5.586], [9.626, 2.619, 0.145], [4.528, 6.573, 4.385], [2.263, 0.859, 2.649], [5.58, 9.6, 0.137], [3.16, 6.458, 1.686], [6.727, 7.201, 6.281], [8.672, 4.255, 3.819], [0.096, 2.266, 4.504], [4.226, 1.812, 0.685], [5.27, 7.768, 8.657], [9.079, 6.59, 1.9], [0.23, 5.971, 7.936], [1.539, 3.696, 6.729], [6.989, 2.381, 5.376], [9.239, 8.395, 7.532], [2.399, 8.604, 3.654], [6.617, 3.967, 0.139], [4.331, 3.721, 5.851], [10.097, 8.808, 3.728], [10.395, 0.119, 1.303], [8.495, 8.883, 10.536], [5.499, 5.064, 8.095]]}}, "structure_relaxed_by_dft": {"cubic_cell_side_angstrom": 10.673, "positions_angstrom": {"Al": [[1.41, 2.421, 9.708], [8.353, 4.683, 6.765]], "O": [[4.876, 0.285, 0.535], [6.416, 5.376, 0.961], [4.118, 6.509, 0.367], [3.463, 7.806, 4.596], [9.689, 7.42, 3.138], [4.675, 3.888, 7.417], [1.686, 3.104, 8.187], [8.269, 7.668, 0.962], [9.511, 5.17, 7.945], [6.7, 5.679, 7.045], [0.924, 8.605, 4.354], [8.171, 3.384, 0.106], [10.409, 1.767, 9.669], [10.253, 6.136, 0.907], [9.911, 1.015, 5.002], [1.298, 0.54, 1.298], [4.497, 6.355, 8.29], [2.052, 5.352, 1.209], [5.359, 2.61, 5.274], [5.879, 8.226, 7.25], [10.641, 7.557, 7.53], [7.396, 0.794, 5.511], [4.252, 6.075, 2.853], [0.314, 3.691, 0.24], [6.019, 7.128, 4.836], [9.8, 9.795, 0.187], [1.283, 5.319, 6.871], [2.761, 10.128, 3.289], [7.607, 3.128, 6.674], [6.358, 7.124, 9.724], [8.453, 5.256, 2.549], [6.292, 4.388, 9.284], [5.486, 2.856, 0.613], [8.706, 8.326, 9.038], [1.382, 1.708, 3.708], [8.254, 7.6, 6.493], [9.237, 9.977, 7.036], [5.613, 8.305, 1.227], [4.731, 9.042, 9.484], [7.161, 9.828, 10.53], [4.408, 5.22, 5.235], [8.755, 5.142, 5.153], [10.043, 3.375, 3.546], [2.794, 3.302, 5.771], [0.326, 3.062, 5.901], [3.016, 2.113, 10.335], [7.531, 3.107, 4.007], [9.526, 1.546, 1.364], [8.886, 9.351, 4.651], [3.52, 1.732, 2.165], [2.378, 7.756, 2.213], [0.943, 5.846, 9.423], [10.221, 10.02, 2.667]], "Si": [[5.723, 6.795, 0.526], [0.745, 5.297, 0.252], [8.822, 10.672, 5.596], [9.621, 2.611, 0.134], [4.522, 6.575, 4.383], [2.238, 0.856, 2.634], [5.578, 9.574, 0.148], [3.167, 6.437, 1.674], [6.719, 7.212, 6.298], [8.69, 4.255, 3.825], [0.101, 2.285, 4.509], [4.219, 1.786, 0.683], [5.274, 7.757, 8.67], [9.099, 6.601, 1.904], [0.237, 5.981, 7.935], [1.542, 3.707, 6.735], [6.987, 2.391, 5.385], [9.247, 8.409, 7.522], [2.386, 8.588, 3.634], [6.603, 3.95, 0.135], [4.33, 3.716, 5.847], [10.105, 8.84, 3.733], [10.375, 0.149, 1.302], [8.491, 8.886, 10.531], [5.489, 5.069, 8.087]]}}, "run_times": ["a learned potential's quench at 7 K/ps in LAMMPS, 4 melts to a run, 4 runs (399 to 401 atoms): 4,412 to 4,621 s each on 4 vCPUs (AMD EPYC).", "a learned potential's quench of 6 small cells in LAMMPS (80 atoms): 240 s on 4 vCPUs (AMD EPYC).", "r²SCAN relaxation, 6 runs (80 to 82 atoms): 17 to 123 s each on 16 vCPUs (AMD EPYC, Intel Xeon).", "r²SCAN single point, 6 runs (80 to 82 atoms): 6 to 12 s each on 16 vCPUs (AMD EPYC).", "HSE06 single point, 6 runs (80 to 82 atoms): 13 to 43 s each on 16 vCPUs (AMD EPYC, Intel Xeon)."]}